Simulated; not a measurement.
{"subject": "a clean grain boundary", "material": "TaN (WC type)", "boundary": "(44-83) twin boundary", "method": "Plane-wave PAW DFT in our DFT code, at 0 K, without vibrations or spin–orbit coupling. The cell is a periodic bicrystal of 140 atoms, with two equivalent boundaries about 13 Å apart. r²SCAN relaxed its atoms (to 0.01 eV/Å, from a shaken start in place of the program's test for saddles) and its third vector, with the other two held at r²SCAN's bulk lattice. The boundary's energy is the bicrystal's excess over the perfect crystal, on the same k-points in the plane. The work of separation is the energy to part one boundary into two faces in 2 times its repeat, so it has no plastic work and no larger reconstruction. The faces are as the cut leaves them, and may keep part of the boundary. They may also be rough, or rebuild within that repeat as they relax. r²SCAN relaxed the faces on a coarser mesh, and their energy is on one as fine as the bicrystal's. Wherever its k-points in the plane aren't the bicrystal's, the work counts from a further single point of the bicrystal on them. The values in PBEsol and RPBE are single points on r²SCAN's structures, scaled evenly to each method's own bulk volume. The bicrystal's mesh has 54 k-points, a Gaussian smearing of 0.15 eV is extrapolated to none, and the smooth cutoff's middle is 510 eV in r²SCAN, 480 eV in PBEsol and 480 eV in RPBE. The search for lower electronic states was on for these energies.", "search": "Potentials only proposed the structures. 4,652 trials, many with annealing, varied the grains' slide and the boundary's number of atoms, in one coincidence cell alone, at the crystal's own composition. Most ran on the learned potential NEP89, and the learned potential PET-MAD ranked the best. The first two searches, which were independent, ended on the same energy. r²SCAN relaxed 3 candidates, and this is the lowest that ended soundly, or the simplest within 0.003 J/m² plus 0.7% of it. The cut is the weaker in r²SCAN of the two weakest that the potential found in 780 trials, in the boundary's own repeat and a larger one. It tried flat and wavy cuts, and others from annealing which side each atom goes to, on a fitted count of broken bonds.", "lab_check": "Our energies of conducting compounds' boundaries have no lab check, as we found no usable measurement.", "our_tests": "These are of samples from all our crystals. Of 62 boundaries searched again, about three times as long and from other seeds, 4 fell by 3 to 5% in energy and no other by over 1%. In 30, grains 1.7 times as thick changed the energy by 1.3% on average (at most 6.5%), and the excess volume by 0.03 Å (10% of its mean). Relaxing 13 again, with no symmetry and the program's own tolerances and test for saddles, left 12 within 0.5%, while one grain of the other transformed. On six, VASP's r²SCAN was within 3% of our DFT code's in the work of separation, and in the energy within 4%, or 0.003 J/m² for a twin of 0.02.", "doubts": ["Its work of separation is an upper bound, as a larger repeat or a further search may find a weaker cut.", "Some of these results are doubtful; see the notes after them."], "geometry": {"relation": "The upper grain is the lower one turned by 180° about the boundary's normal.", "disorientation_deg": 72, "lower_grain's_directions": {"x": "[1-100]", "y": "[11-2-8]"}, "r²SCAN_lattice_constants_A": [2.937, 2.937, 2.885], "in_series": ["twins by 180° on planes through [1-100], at 138° (twice the plane's angle to (0001))", "twins by 180° about the boundary's normal"]}, "boundary_energy_J_m2": {"r²SCAN": 2.963, "PBEsol": 3.04, "RPBE": 2.528}, "work_of_separation_J_m2": {"r²SCAN": 3.99, "PBEsol": 4.12, "RPBE": 3.25}, "agreement": "The methods agree on the sign of the boundary's energy, and span 17% of r²SCAN's value. The methods agree on the sign of the work of separation, and span 22% of r²SCAN's value.", "r²SCAN_plain_faces": {"about": "r²SCAN relaxed the perfect crystal's slab, 14 Å thick or more and in its smallest repeat, at the flat cut on this plane that the potential found weakest. Where the grains' planes differ, it's the mean of their two slabs. The work to those faces is the work of that cleaving less the boundary's energy.", "work_of_cleaving_the_perfect_crystal_J_m2": 6.96, "work_of_separation_to_those_faces_J_m2": 4.0}, "r²SCAN_form": {"about": "A bond joins unlike atoms within 2.78 Å, so any between like atoms go uncounted. An atom is disturbed if its nearest shells, of twelve or more atoms, lie, as a root mean square, over a tenth of the shortest bond from their places in either grain. A hole's radius is the distance from its middle to the nearest nucleus. Counts are for one boundary.", "excess_volume_A3_per_A2": 0.6, "repeat_in_coincidence_cells": 1, "repeat's_area_A2": 62.8, "the_boundary's_plane_is": "no mirror or glide plane", "disturbed_atoms_per_nm2": 52.5, "net_bonds_missing_per_nm2": 20.7, "bonds_cut_in_separation_per_nm2": 19.1, "shortest_distances_A": {"bicrystal": {"N–N": 2.64, "N–Ta": 1.95, "Ta–Ta": 2.78}, "bulk": {"N–N": 2.88, "N–Ta": 2.23, "Ta–Ta": 2.88}}, "roomiest_hole's_radius_A": {"bicrystal": 2.28, "bulk": 1.84}}, "r²SCAN_sites": {"about": "The 12 most disturbed of the boundary's unlike sites, and then the bulk's.", "columns": ["element", "height_over_the_boundary_A", "in_each_repeat", "bonds", "shortest_bond_A", "mean_bond_A", "voronoi_volume_A3", "bader_charge_e", "moment_muB"], "rows": [["Ta", 0.64, 1, 3, 1.97, 2.15, 17.1, 1.39, -0.03], ["N", -0.57, 1, 4, 1.95, 2.04, 11.2, -1.66, -0.01], ["Ta", -0.22, 1, 4, 1.95, 2.2, 13.7, 1.53, -0.02], ["N", -1.55, 1, 5, 2.01, 2.26, 12.4, -1.65, -0.01], ["Ta", -0.37, 1, 4, 2.06, 2.17, 13.9, 1.3, -0.05], ["N", -1.2, 1, 6, 2.13, 2.33, 12.1, -1.63, -0.01], ["N", -1.06, 1, 5, 1.97, 2.11, 10.6, -1.69, 0.0], ["N", 2.22, 1, 5, 2.14, 2.17, 12.3, -1.69, 0.0], ["N", 1.29, 1, 5, 2.06, 2.16, 11.4, -1.73, 0.0], ["Ta", -1.98, 1, 6, 2.13, 2.31, 11.7, 1.69, -0.05], ["Ta", 1.28, 1, 5, 2.07, 2.25, 13.0, 1.46, -0.01], ["Ta", -2.32, 1, 6, 2.07, 2.19, 10.7, 2.04, -0.11], ["Ta", "bulk", null, 6, 2.23, 2.23, 10.8, 1.66, 0.0], ["N", "bulk", null, 6, 2.23, 2.23, 10.8, -1.66, 0.0]]}, "r²SCAN_other_forms": [{"repeat_in_coincidence_cells": 1, "boundary_energy_J_m2": 3.02, "excess_volume_A3_per_A2": 0.4}, {"repeat_in_coincidence_cells": 1, "boundary_energy_J_m2": 3.02, "excess_volume_A3_per_A2": 0.53}], "r²SCAN_structure": {"about": "The relaxed bicrystal, in Cartesian Å. One boundary lies at z = 12.60, and the other at about 0.", "cell": [[5.086, 0.0, 0.0], [-2.543, 12.351, 0.0], [0.0, 0.0, 25.204]], "atoms": ["N 2.45 9.23 0.21", "N -0.14 12.31 0.40", "Ta 3.55 4.59 0.64", "Ta -1.12 7.74 0.77", "Ta 1.53 11.06 0.93", "Ta 1.38 2.04 1.28", "N 2.35 6.45 1.29", "N -0.15 9.69 1.52", "N 4.85 0.56 1.82", "Ta 1.51 8.36 2.01", "N 2.34 3.75 2.22", "Ta -1.05 11.62 2.30", "N -0.14 7.10 2.61", "Ta 3.99 2.47 2.66", "N 2.34 10.27 2.85", "Ta 1.45 5.64 2.98", "N 2.32 1.13 3.17", "Ta -1.02 8.92 3.39", "N -0.18 4.31 3.57", "Ta 1.49 12.13 3.69", "N 2.35 7.53 3.88", "Ta 1.48 2.99 4.04", "N -0.20 10.79 4.22", "Ta -1.03 6.20 4.36", "N -0.21 1.64 4.56", "Ta 1.50 9.44 4.75", "N 2.34 4.88 4.86", "Ta 1.49 0.30 5.07", "N -0.20 8.09 5.26", "Ta 4.04 3.52 5.40", "N 2.34 11.31 5.60", "Ta 1.50 6.73 5.74", "N 2.33 2.16 5.93", "Ta -1.05 9.97 6.12", "N -0.20 5.40 6.24", "Ta 4.03 0.83 6.45", "N 2.34 8.62 6.63", "Ta 1.49 4.04 6.77", "N -0.21 11.83 6.98", "Ta -1.05 7.27 7.13", "N -0.20 2.69 7.28", "Ta 1.49 10.50 7.51", "N 2.34 5.92 7.61", "Ta 1.49 1.35 7.84", "N -0.21 9.14 8.00", "Ta 4.05 4.56 8.10", "N 4.88 0.01 8.38", "Ta 1.50 7.79 8.50", "N 2.33 3.20 8.68", "Ta -1.05 11.04 8.90", "N -0.18 6.45 8.95", "Ta 4.01 1.89 9.21", "N 2.33 9.68 9.39", "Ta 1.51 5.06 9.50", "N 2.36 0.58 9.67", "N -0.19 3.81 9.90", "Ta -1.05 8.32 9.91", "Ta 1.45 11.56 10.28", "N 2.36 6.93 10.36", "Ta 1.36 2.41 10.62", "N -0.18 10.17 10.65", "Ta -1.04 5.55 10.77", "N -0.18 1.00 11.05", "Ta 1.45 8.76 11.28", "N 2.46 4.28 11.40", "N -0.09 7.37 11.55", "N 2.02 10.60 12.03", "Ta 1.41 5.98 12.23", "Ta 3.56 1.89 12.24", "Ta -1.15 10.68 12.39", "N 0.10 3.12 12.81", "N 2.68 0.04 13.00", "Ta -1.01 7.76 13.24", "Ta 3.66 4.61 13.38", "Ta 1.02 1.29 13.53", "Ta 1.16 10.31 13.89", "N 0.20 5.90 13.89", "N 2.70 2.66 14.12", "N -2.30 11.79 14.42", "Ta 1.04 3.99 14.61", "N 0.20 8.60 14.82", "Ta 3.60 0.73 14.90", "N 2.68 5.25 15.21", "Ta -1.45 9.88 15.26", "N 0.20 2.08 15.46", "Ta 1.10 6.71 15.59", "N 0.23 11.22 15.77", "Ta 3.56 3.43 16.00", "N 2.72 8.04 16.17", "Ta 1.05 0.22 16.29", "N 0.19 4.82 16.48", "Ta 1.06 9.36 16.64", "N 2.74 1.56 16.83", "Ta 3.57 6.15 16.96", "N 2.75 10.71 17.16", "Ta 1.04 2.91 17.35", "N 0.20 7.47 17.46", "Ta 1.06 12.05 17.68", "N 2.74 4.27 17.86", "Ta -1.50 8.83 18.00", "N 0.20 1.04 18.20", "Ta 1.04 5.62 18.34", "N 0.21 10.19 18.53", "Ta 3.59 2.38 18.73", "N 2.75 6.95 18.84", "Ta -1.49 11.52 19.05", "N 0.20 3.73 19.23", "Ta 1.05 8.31 19.37", "N 2.75 0.52 19.58", "Ta 3.59 5.08 19.73", "N 2.75 9.66 19.88", "Ta 1.05 1.86 20.11", "N 0.20 6.43 20.22", "Ta 1.05 11.00 20.44", "N 2.75 3.21 20.60", "Ta -1.50 7.80 20.70", "N -2.33 12.35 20.98", "Ta 1.04 4.56 21.10", "N 0.22 9.15 21.28", "Ta 3.59 1.31 21.50", "N 2.73 5.90 21.55", "Ta -1.46 10.46 21.81", "N 0.21 2.67 21.99", "Ta 1.03 7.29 22.10", "N 0.19 11.77 22.27", "N 2.73 8.54 22.50", "Ta 3.59 4.03 22.51", "Ta 1.09 0.79 22.89", "N 0.18 5.42 22.96", "Ta 1.18 9.94 23.23", "N 2.72 2.18 23.25", "Ta 3.58 6.80 23.37", "N 2.72 11.35 23.65", "Ta 1.09 3.59 23.88", "N 0.09 8.07 24.00", "N 2.64 4.98 24.15", "N 0.52 1.75 24.63", "Ta 1.13 6.37 24.83", "Ta -1.01 10.46 24.84", "Ta 3.69 1.67 24.99"]}, "notes_on_the_results": {"doubts": ["Few or none of the search's random starts led straight to this form, so a lower one may well exist.", "In r²SCAN the bicrystal is spin-polarised.", "In r²SCAN, PBEsol and RPBE the cleaved cell is spin-polarised."]}, "run_times": ["search for the boundary's low forms, on the learned potential NEP89 (in LAMMPS) and the learned potential PET-MAD, 4 runs: 1,406 to 1,842 s each on 16 vCPUs (Intel Xeon).", "r²SCAN relaxation of the bulk, in our DFT code (2 atoms): 33 s on 16 vCPUs (AMD EPYC).", "r²SCAN relaxation of one form of the boundary, with single points of it and of the perfect crystal, in our DFT code, 3 runs (140 atoms): 1,646 to 1,954 s each on 32 vCPUs (AMD EPYC 9755, Intel Xeon).", "r²SCAN single points of the bicrystal and the perfect crystal, in our DFT code (140 atoms): 12,945 s on 32 vCPUs (Intel Xeon).", "search for the weakest cut, on the learned potential PET-MAD, 2 runs (140 to 280 atoms): 168 to 336 s each on 16 vCPUs (AMD EPYC).", "r²SCAN relaxation and single point of the cleaved cell, in our DFT code, in which at least one calculation stopped for want of memory, 2 runs (140 atoms): 20,827 to 22,934 s each on 32 vCPUs (Intel Xeon).", "r²SCAN relaxation and single point of the cleaved cell, in our DFT code, 5 runs (82 to 280 atoms): 368 to 2,838 s each on one H100.", "search for the weakest cut, by annealing on broken bonds and then on the learned potential PET-MAD, 2 runs (140 to 280 atoms): 289 to 477 s each on 16 vCPUs (AMD EPYC, Intel Xeon).", "r²SCAN single point of the bicrystal, on the k-points of its wider cleaved cell, in our DFT code (140 atoms): 184 s on one H100.", "PBEsol relaxation of the bulk, in our DFT code (2 atoms): 27 s on 16 vCPUs (AMD EPYC).", "PBEsol single points of the bicrystal and the perfect crystal, in our DFT code (74 atoms): 72 s on one H100.", "PBEsol single point of the cleaved cell, in our DFT code (280 atoms): 525 s on one H100.", "PBEsol single point of the bicrystal, on the k-points of its wider cleaved cell, in our DFT code (140 atoms): 54 s on one H100.", "RPBE relaxation of the bulk, in our DFT code (2 atoms): 26 s on 16 vCPUs (AMD EPYC).", "RPBE single points of the bicrystal and the perfect crystal, in our DFT code (140 atoms): 92 s on one H100.", "RPBE single point of the cleaved cell, in our DFT code (280 atoms): 773 s on one H100.", "RPBE single point of the bicrystal, on the k-points of its wider cleaved cell, in our DFT code (140 atoms): 71 s on one H100.", "r²SCAN single points of the bicrystal and the perfect crystal, in our DFT code, 2 runs (140 atoms): 162 to 199 s each on one H100.", "search for the perfect crystal's weakest flat cut, on the learned potential PET-MAD (82 atoms): 65 s on 8 vCPUs (AMD EPYC)."]}